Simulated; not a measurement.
{"material": "P6/mmm YCu₅(10-10) on P6₃/mmc CaIn₂P₂(0001)", "family": "metals on semiconductors and insulators", "design": {"substrate": "CaIn2P2", "film": "YCu5", "fit": 1}, "method": "One abrupt interface between two stoichiometric slabs in vacuum, at 0 K, with the film strained to the substrate. Indices are on the axes of each space group's standard setting. Each crystal was relaxed beforehand in r²SCAN+rVV10 in VASP. The learned potential PET-MAD ranked its faces and endings, and with D3 chose the arrangement, and but for magnetic metals and some other magnets set the film's thinning and inner displacements and each slab's far face, which DFT holds as they are. r²SCAN+rVV10 in our DFT code (PAW, 480 eV, dipole correction) relaxed up to 6 Å on each side of the interface, and the same atoms of each slab alone, for up to three pairs of endings. The values are those of the pair with the highest work of separation less the cost of its two cuts, which is the potential's less what the bare slabs gain in DFT. Band edges are those of the unstrained bulk crystals in HSE06, plus any spin–orbit shift from r²SCAN in VASP, lined up by the atoms' potentials in each slab's middle, and followed to the interface along any field there.", "check_against_measurements": {"summary": "The barriers were compared with published measurements on 249 pairs, whatever face was measured and with a pair's two barriers related by its measured gap, and were 0.45 eV off for electrons and 0.53 for holes (root mean square), with the largest misses on wide gaps. Their differences between two substrates under one metal beat predicting none, though for electrons only narrowly without the gaps of over 5 eV, but those between two metals on one substrate didn't: they were 0.44 eV off against 0.38, though 70% of those measured at 0.2 eV or more had the right sign. The works were compared with those of 62 pairs, mostly from liquid drops on ceramics or glass and then raised by 28% (the median by which the solid metals' calculated surface energies exceed their liquids' measured surface tensions), and were 0.76 J/m² too high on average, most of all on nitrides, SiC and diamond, and their differences were worse than predicting none (1.04 against 0.54 J/m²). The dipole is unchecked. Where two metals' barriers were calculated to differ by 0.65 eV or more, the measured difference was typically a third of that, so a ranking of metals is the calculation's, and may not hold in real contacts. The 25 electron barriers that were calculated at 0.6 eV or less, with 1.5 eV or more for holes, were 0.5 eV too low on average. About a fifth of the library was added after this comparison: most of its magnets, ordered alloys and semimetals, every crystal of over 24 atoms, and those with Pr, Nd or a noble gas. Eleven electron barriers with those metals, seven of them Cr's, were then 0.77 eV off, or 0.43 without Cr on BN, which was 2.2 eV too low. Three more were stopped unfinished.", "properties": {"electron barrier": {"bar": "missed, with an error in a change of substrate of 0.63 eV, against a bar of 0.40 and 1.31 for predicting no change", "least_change_taken_as_resolved": "0.65 eV"}, "hole barrier": {"bar": "missed, with an error in a change of substrate of 0.80 eV, against a bar of 0.40 and 1.71 for predicting no change", "least_change_taken_as_resolved": "0.8 eV"}}, "failed": {"a barrier's change between two metals on one substrate": "an error of 0.44 eV, against a bar of 0.40 and 0.38 for predicting no change", "work of separation": "an error in a change of 1.04 J/m², against a bar of 0.45 and 0.54 for predicting no change"}}, "known_limit": "Against measurements of liquid metals on crystals with a gap, this method's works of separation did worse than predicting no change. They are those of ideal, clean faces, and can be many times the measured ones, above all on diamond, SiC and nitrides.", "warnings": ["Nothing tests how far the two crystals would react in time, or whether this interface could be grown. Other faces, endings or oxygen contents can give very different values."], "caution": "Some of these results are doubtful; see the notes after them.", "substrate": {"formula": "CaIn2P2", "space_group": "P6_3/mmc", "lattice_lengths_A": [4.036, 4.036, 17.422], "face": "(0001)", "cells_in_the_ending": 1, "outer_planes_before_relaxing": "In, P at 1.2 Å, Ca at 3.0 Å", "on_the_relaxed_bare_face": "each element's outermost atom lies at a depth of 0.0 Å for In, 1.6 Å for P and 3.6 Å for Ca", "hse06_gap_eV": 1.14, "r2scan_rvv10_gap_without_spin_orbit_coupling_eV": 0.86, "spin_orbit_coupling_included": true, "bare_ionisation_energy_eV": 4.52, "bare_electron_affinity_eV": 3.38}, "film": {"formula": "YCu5", "space_group": "P6/mmm", "lattice_lengths_A": [4.995, 4.995, 4.01], "face": "(10-10)", "cells_in_the_ending": 1, "outer_planes_before_relaxing": "YCu, Cu at 1.4 Å, Cu₂ at 2.2 Å, Cu at 2.9 Å", "on_the_relaxed_bare_face": "each element's outermost atom lies at a depth of 0.0 Å for Cu and 0.1 Å for Y", "note": "The lattice lengths are the unstrained crystal's, and the bare levels the strained film's.", "bare_work_function_eV": 3.46}, "fit": "4 cells of YCu₅(10-10) on 6 of CaIn₂P₂(0001), with [0001] along [11-20], in 84.6 Å² and 162 atoms; the film is strained by +5.0% and +0.6% in the plane and −2.4% along its normal", "values": {"electron_barrier_eV": 0.91, "hole_barrier_eV": 0.23, "work_of_separation_J_per_m2": 2.22, "shortest_distance_across_A": 2.48, "interface_dipole_eV": -0.84}, "standard_errors": {}, "definitions": {"electron_barrier_eV": "The substrate's conduction edge less the Fermi level.", "hole_barrier_eV": "The Fermi level less the substrate's valence edge.", "work_of_separation_J_per_m2": "The energy to part the interface into two relaxed slabs, with the film still strained.", "shortest_distance_across_A": "The shortest distance between an atom of the substrate and one of the film.", "interface_dipole_eV": "How far joining raises the film's levels against the substrate's, from where a common vacuum level puts them."}, "search": ["the learned potential PET-MAD, with D3's dispersion, relaxed 32 placings of 2 pairs of endings, and has a work of separation of 2.39 J/m² for this one", "CaIn₂P₂ ends, before relaxing and in one cell of its face, in In, P at 1.2 Å, Ca at 3.0 Å", "YCu₅ ends, before relaxing and in one cell of its face, in YCu, Cu at 1.4 Å, Cu₂ at 2.2 Å, Cu at 2.9 Å"], "other_endings": ["in the same DFT with YCu₅ ending in Cu, Cu₂ at 0.7 Å, Cu at 1.4 Å, YCu at 2.9 Å, which ranks 0.20 J/m² behind: electron barrier 1.03 eV, hole barrier 0.11 eV, dipole −0.03 eV and work of separation 2.02 J/m², with a bare work function of 4.38 eV for YCu₅ and Cu–In nearest across (its joined cell's furthest atom, of In, moved 0.42 Å; less sure, for a field in a slab and states deep in a bare slab's gap)"], "bonding": "shortest distance across 2.48 Å (Cu–In, the film's atom first); contacts within 1.17 times their covalent radii and 0.7 Å of both atoms' shortest: Cu–In 8.3 per nm² at 2.48–2.98 Å, Y–In 8.3 per nm² at 3.03–3.34 Å, Y–P 3.5 per nm² at 3.20–3.34 Å", "structure": {"cell_A": [[4.036, 0.0, 0.0], [0.0, 20.97, 0.0], [0.0, 0.0, 50.4]], "symbols": "In P Ca P In In P Ca P In In P Ca P In In P Ca P In In P Ca P In In P Ca P In In P Ca P In In P Ca P In In P Ca P In In P Ca P In In P Ca P In In P Ca P In In P Ca P In In P Ca P In In P Ca P In In P Ca P In In P Ca P In In P Ca P In Cu Cu Cu Cu Y Cu Cu Cu Cu Cu Y Cu Cu Cu Cu Cu Y Cu Cu Cu Cu Cu Y Cu Cu Cu Cu Cu Y Cu Cu Cu Cu Cu Y Cu Cu Cu Cu Cu Y Cu Cu Cu Cu Cu Y Cu Cu Cu Cu Cu Y Cu Cu Cu Cu Cu Y Cu Cu Cu Cu Cu Y Cu Cu Cu Cu Cu Y Cu", "substrate_atoms": 90, "positions_from_the_learned_potential_A": [[2.02, 1.16, 6.92], [0.0, 2.33, 8.17], [0.0, 0.0, 9.9], [2.02, 1.16, 11.72], [0.0, 2.33, 12.89], [0.0, 2.33, 15.67], [2.02, 1.16, 16.85], [0.0, 0.0, 18.64], [0.0, 2.33, 20.43], [2.02, 1.16, 21.61], [2.02, 1.16, 24.39], [0.0, 2.33, 25.56], [4.03, 0.02, 27.36], [2.02, 0.95, 29.37], [0.0, 2.29, 30.31], [4.04, 4.66, 6.92], [2.02, 5.83, 8.17], [2.02, 3.5, 9.9], [0.0, 4.66, 11.72], [2.02, 5.82, 12.89], [2.02, 5.82, 15.67], [0.0, 4.66, 16.85], [2.02, 3.49, 18.64], [2.02, 5.82, 20.43], [0.0, 4.66, 21.61], [0.0, 4.66, 24.39], [2.02, 5.82, 25.56], [2.01, 3.49, 27.5], [4.03, 4.75, 29.37], [2.01, 6.23, 30.45], [2.02, 8.15, 6.92], [0.0, 9.32, 8.17], [0.0, 6.99, 9.9], [2.02, 8.15, 11.72], [0.0, 9.32, 12.89], [0.0, 9.32, 15.67], [2.02, 8.15, 16.85], [0.0, 6.99, 18.64], [0.0, 9.32, 20.43], [2.02, 8.15, 21.61], [2.02, 8.15, 24.39], [0.0, 9.32, 25.56], [4.03, 6.96, 27.29], [2.02, 8.23, 28.87], [4.03, 9.3, 30.14], [4.04, 11.65, 6.92], [2.02, 12.82, 8.17], [2.02, 10.49, 9.9], [4.04, 11.65, 11.72], [2.02, 12.81, 12.89], [2.02, 12.81, 15.67], [4.04, 11.65, 16.85], [2.02, 10.48, 18.64], [2.02, 12.81, 20.43], [4.04, 11.65, 21.61], [4.04, 11.65, 24.39], [2.02, 12.81, 25.56], [2.02, 10.56, 27.33], [0.0, 11.73, 29.19], [2.02, 12.88, 30.53], [2.02, 15.14, 6.92], [0.0, 16.31, 8.17], [0.0, 13.98, 9.9], [2.02, 15.14, 11.72], [0.0, 16.31, 12.89], [0.0, 16.31, 15.67], [2.02, 15.14, 16.85], [0.0, 13.98, 18.64], [0.0, 16.31, 20.43], [2.02, 15.14, 21.61], [2.02, 15.14, 24.39], [0.0, 16.31, 25.56], [4.03, 13.97, 27.36], [2.02, 15.12, 29.18], [0.0, 16.39, 30.2], [4.04, 18.64, 6.92], [2.02, 19.81, 8.17], [2.02, 17.48, 9.9], [4.04, 18.64, 11.72], [2.02, 19.8, 12.89], [2.02, 19.8, 15.67], [4.04, 18.64, 16.85], [2.02, 17.47, 18.64], [2.02, 19.8, 20.43], [4.04, 18.64, 21.61], [4.04, 18.64, 24.39], [2.02, 19.8, 25.56], [2.01, 17.42, 27.25], [4.03, 18.59, 28.83], [2.01, 19.2, 30.37], [2.02, 20.83, 43.48], [0.0, 19.6, 42.79], [0.0, 16.82, 42.79], [2.02, 18.21, 42.32], [2.02, 20.84, 40.8], [0.0, 18.21, 40.81], [2.02, 18.21, 39.43], [0.01, 16.9, 38.71], [0.0, 19.53, 38.72], [2.02, 15.59, 37.98], [2.02, 18.18, 36.56], [0.01, 20.71, 36.65], [2.03, 20.72, 35.27], [0.01, 19.57, 34.39], [0.01, 16.97, 34.47], [2.03, 18.41, 33.66], [2.03, 0.41, 32.48], [0.01, 18.11, 32.26], [2.02, 15.59, 43.48], [0.0, 14.36, 42.79], [0.0, 11.58, 42.79], [2.02, 12.97, 42.32], [2.02, 15.59, 40.8], [0.0, 12.97, 40.81], [2.02, 12.97, 39.43], [0.01, 11.66, 38.71], [0.0, 14.28, 38.72], [2.02, 10.35, 37.98], [2.02, 13.0, 36.6], [0.0, 15.63, 36.6], [2.02, 15.58, 35.25], [0.0, 14.31, 34.5], [0.0, 11.65, 34.49], [2.02, 12.96, 33.76], [2.02, 15.62, 32.49], [0.0, 13.0, 32.41], [2.02, 10.35, 43.48], [0.0, 9.12, 42.79], [0.0, 6.34, 42.79], [2.02, 7.73, 42.32], [2.02, 10.35, 40.8], [0.0, 7.73, 40.81], [2.02, 7.73, 39.43], [0.01, 6.42, 38.71], [0.0, 9.04, 38.72], [2.02, 5.11, 37.98], [2.02, 7.76, 36.58], [0.0, 10.36, 36.63], [2.02, 10.44, 35.31], [4.03, 9.08, 34.56], [0.0, 6.63, 34.74], [2.02, 7.35, 33.62], [2.02, 10.23, 32.58], [0.0, 8.0, 32.4], [2.02, 5.11, 43.48], [0.0, 3.88, 42.79], [0.0, 1.09, 42.79], [2.02, 2.49, 42.32], [2.02, 5.11, 40.8], [0.0, 2.48, 40.81], [2.02, 2.49, 39.43], [0.01, 1.18, 38.71], [0.0, 3.8, 38.72], [2.02, 20.83, 37.98], [2.03, 2.46, 36.65], [0.0, 5.2, 36.66], [2.02, 5.17, 35.07], [0.01, 3.65, 34.92], [0.01, 1.13, 34.75], [2.03, 2.99, 33.81], [4.03, 5.01, 32.48], [0.02, 2.32, 32.79]], "relaxed_positions_A": [[2.02, 1.16, 6.92], [0.0, 2.33, 8.17], [0.0, 0.0, 9.9], [2.02, 1.16, 11.72], [0.0, 2.33, 12.89], [0.0, 2.33, 15.67], [2.02, 1.16, 16.85], [0.0, 0.0, 18.64], [0.0, 2.33, 20.43], [2.02, 1.16, 21.61], [2.02, 1.16, 24.39], [0.0, 2.33, 25.56], [4.04, 0.02, 27.35], [2.02, 0.96, 29.36], [0.0, 2.29, 30.32], [4.04, 4.66, 6.92], [2.02, 5.83, 8.17], [2.02, 3.5, 9.9], [0.0, 4.66, 11.72], [2.02, 5.82, 12.89], [2.02, 5.82, 15.67], [0.0, 4.66, 16.85], [2.02, 3.49, 18.64], [2.02, 5.82, 20.43], [0.0, 4.66, 21.61], [0.0, 4.66, 24.39], [2.02, 5.82, 25.56], [2.02, 3.5, 27.47], [4.03, 4.72, 29.32], [2.01, 6.17, 30.43], [2.02, 8.15, 6.92], [0.0, 9.32, 8.17], [0.0, 6.99, 9.9], [2.02, 8.15, 11.72], [0.0, 9.32, 12.89], [0.0, 9.32, 15.67], [2.02, 8.15, 16.85], [0.0, 6.99, 18.64], [0.0, 9.32, 20.43], [2.02, 8.15, 21.61], [2.02, 8.15, 24.39], [0.0, 9.32, 25.56], [4.04, 6.96, 27.29], [2.02, 8.21, 28.89], [4.04, 9.26, 30.17], [4.04, 11.65, 6.92], [2.02, 12.82, 8.17], [2.02, 10.49, 9.9], [4.04, 11.65, 11.72], [2.02, 12.81, 12.89], [2.02, 12.81, 15.67], [4.04, 11.65, 16.85], [2.02, 10.48, 18.64], [2.02, 12.81, 20.43], [4.04, 11.65, 21.61], [4.04, 11.65, 24.39], [2.02, 12.81, 25.56], [2.02, 10.55, 27.33], [0.0, 11.7, 29.22], [2.02, 12.88, 30.54], [2.02, 15.14, 6.92], [0.0, 16.31, 8.17], [0.0, 13.98, 9.9], [2.02, 15.14, 11.72], [0.0, 16.31, 12.89], [0.0, 16.31, 15.67], [2.02, 15.14, 16.85], [0.0, 13.98, 18.64], [0.0, 16.31, 20.43], [2.02, 15.14, 21.61], [2.02, 15.14, 24.39], [0.0, 16.31, 25.56], [4.04, 13.97, 27.36], [2.02, 15.12, 29.19], [0.0, 16.4, 30.19], [4.04, 18.64, 6.92], [2.02, 19.81, 8.17], [2.02, 17.48, 9.9], [4.04, 18.64, 11.72], [2.02, 19.8, 12.89], [2.02, 19.8, 15.67], [4.04, 18.64, 16.85], [2.02, 17.47, 18.64], [2.02, 19.8, 20.43], [4.04, 18.64, 21.61], [4.04, 18.64, 24.39], [2.02, 19.8, 25.56], [2.02, 17.43, 27.24], [4.03, 18.6, 28.85], [2.02, 19.21, 30.39], [2.02, 20.86, 43.53], [0.0, 19.63, 42.83], [0.0, 16.85, 42.83], [2.02, 18.24, 42.36], [2.02, 20.87, 40.85], [0.01, 18.24, 40.85], [2.02, 18.24, 39.47], [0.01, 16.93, 38.76], [0.01, 19.56, 38.76], [2.02, 15.62, 38.03], [2.02, 18.21, 36.62], [0.01, 20.75, 36.69], [2.02, 20.74, 35.3], [0.01, 19.61, 34.38], [0.01, 16.97, 34.49], [2.02, 18.39, 33.71], [2.03, 0.4, 32.51], [0.01, 18.12, 32.28], [2.02, 15.62, 43.53], [0.0, 14.39, 42.83], [0.0, 11.61, 42.83], [2.02, 13.0, 42.36], [2.02, 15.62, 40.85], [0.01, 13.0, 40.85], [2.02, 13.0, 39.47], [0.01, 11.69, 38.76], [0.01, 14.31, 38.76], [2.02, 10.38, 38.03], [2.02, 13.04, 36.67], [0.01, 15.65, 36.63], [2.02, 15.62, 35.27], [0.0, 14.35, 34.51], [0.01, 11.65, 34.48], [2.02, 12.95, 33.83], [2.02, 15.58, 32.5], [0.0, 13.08, 32.43], [2.02, 10.38, 43.53], [0.0, 9.15, 42.83], [0.0, 6.37, 42.83], [2.02, 7.76, 42.36], [2.02, 10.38, 40.85], [0.01, 7.76, 40.85], [2.02, 7.76, 39.47], [0.01, 6.45, 38.76], [0.01, 9.07, 38.76], [2.02, 5.14, 38.03], [2.02, 7.78, 36.61], [0.01, 10.41, 36.67], [2.02, 10.48, 35.34], [4.04, 9.12, 34.59], [0.01, 6.65, 34.76], [2.02, 7.39, 33.66], [2.02, 10.25, 32.62], [0.01, 8.02, 32.45], [2.02, 5.14, 43.53], [0.0, 3.91, 42.83], [0.0, 1.12, 42.83], [2.02, 2.52, 42.36], [2.02, 5.14, 40.85], [0.01, 2.51, 40.85], [2.02, 2.52, 39.47], [0.01, 1.21, 38.76], [0.01, 3.83, 38.76], [2.02, 20.86, 38.03], [2.03, 2.47, 36.69], [0.01, 5.22, 36.69], [2.02, 5.19, 35.08], [0.01, 3.68, 34.95], [0.01, 1.13, 34.76], [2.03, 2.99, 33.85], [4.03, 5.04, 32.5], [0.01, 2.34, 32.8]], "largest_force_eV_per_A": 0.03}, "notes_on_the_results": {"warnings": ["The slab of CaIn₂P₂ carries a field, by which its levels are put 0.25 eV lower at the interface than in its middle. The values are less sure for that.", "Alone, the slab of CaIn₂P₂ has states deep in its gap, as a face that isn't fully reconstructed does. Its bare levels, the dipole and the work may therefore be far from a real surface's, and so may the line-up where the crystals hardly bond.", "The joined cell has rearranged, moving an atom of Y in YCu₅ by 2.0 Å, and another search could end elsewhere."]}, "run_times": ["structure search with the learned potential PET-MAD and D3 (162 atoms): 239 s on 16 vCPUs (Intel Xeon).", "r²SCAN+rVV10 potentials and edges of a bulk crystal in our DFT code (10 atoms): 14 s on 16 vCPUs (Intel Xeon).", "HSE06 band edges of a bulk crystal in our DFT code (10 atoms): 13 s on 16 vCPUs (Intel Xeon).", "r²SCAN+rVV10 relaxation of a slab in our DFT code, 5 runs (72 to 162 atoms): 87 to 1,367 s each on 16 vCPUs (Intel Xeon).", "r²SCAN+rVV10 single point of a slab in our DFT code, 2 runs (162 atoms): 317 to 514 s each on 60 vCPUs (Intel Xeon).", "r²SCAN+rVV10 single point of a slab in our DFT code, 3 runs (72 to 90 atoms): 56 to 291 s each on 16 vCPUs (Intel Xeon)."]}